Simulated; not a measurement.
{"formula": "Sc5Rh2Al4", "space_group": "Pbam", "property": "orbital make-up of the electronic states", "method": {"name": "r²SCAN, with Löwdin's projections of the states", "program": "our DFT code", "known_error": "In our tests on 61 crystals, our DFT code and VASP agreed within 0.05 eV on a centre and 1 point on a share nine times in ten, but another choice of orbitals often changes a share by 10 to 60% of itself, and typically moves a centre by 0.1 eV, or by 0.3 for an early metal's d and 0.7 for a metal's p."}, "notes": ["Our DFT code projects the states on free atoms' orbitals, made orthogonal by Löwdin's method, and our own script averages over energy, so counts and shares are approximate.", "A shell's centre is the mean energy of the middle 80% of its filled states, over all its element's atoms, and its marks are the means around their 10% and 90% points. Its count includes its share of the bonds, so a formally empty shell has one too.", "Energies are from the Fermi level, and states are counted down to −12 eV, or −17 for Sc 3d and Al 3p. A shell may have gaps between its marks, so its centre is a mean and needn't be a level. Weight in a distant band can pull a mark far out, and the centre too.", "Densities of states are of both spins, and are converged to about 5%, except beside narrow peaks and in dips. Those at the Fermi level are averaged over about 0.1 eV, so beside a steep edge they take in its tail.", "The rest of the states lies in shells that aren't named, such as most elements' outer s, or in no orbital, as between the atoms. Most metals' empty p shells aren't projected on, so their neighbours' counts and shares take in part of that weight.", "The d shell of Sc is wide enough to take in part of the neighbours' states, so its weight in the filled states and at the Fermi level can be too high."], "structure": {"cell": {"a": 7.426, "b": 16.953, "c": 3.243}, "sites": [["Sc", "2a", 0, 0, 0], ["Sc", "4g", 0.1229, 0.42, 0], ["Sc", "4g", 0.2432, 0.2206, 0], ["Rh", "4h", 0.025, 0.3065, 0.5], ["Al", "4h", 0.07, 0.8502, 0.5], ["Al", "4h", 0.2103, 0.572, 0.5]], "relaxed_in": "r²SCAN", "starting_structure": "a guess, made by putting other elements into another crystal's structure, and relaxing or resizing it with learned potentials"}, "values": {"filled_shells": {"Sc 3d": {"electrons_per_atom": 1.8, "centre_eV": -1.9, "lower_mark_eV": -4.4, "upper_mark_eV": -0.3}, "Rh 4d": {"electrons_per_atom": 8.4, "centre_eV": -2.8, "lower_mark_eV": -3.8, "upper_mark_eV": -1.5}, "Al 3p": {"electrons_per_atom": 2.4, "centre_eV": -2.38, "lower_mark_eV": -5.3, "upper_mark_eV": -0.5}}, "states_at_the_fermi_level_per_eV_per_atom": 0.48, "mean_states_per_eV_per_atom_in_ranges_from_the_fermi_level": {"−1.5 to 0 eV": 0.66, "−0.3 to 0 eV": 0.51, "0 to 0.3 eV": 0.54, "0 to 1.5 eV": 0.57}, "shares_at_the_fermi_level_percent": {"Sc 3d": 52, "Al 3p": 28, "Rh 4d": 11, "the rest": 10}, "states_at_the_fermi_level_per_eV_per_atom_of_its_element": {"Sc 3d": 0.55, "Rh 4d": 0.28, "Al 3p": 0.37}}, "ground_state": {"method": "r²SCAN", "program": "our DFT code", "energy_above_hull_meV_per_atom": 31, "magnetic_order": "none"}, "notes_on_the_results": {"notes": ["Within 1.5 eV of the Fermi level the density of states, per eV and atom and averaged over about 0.1 eV, is highest (0.84) at −0.70 eV. It stays above half of that from −1.63 to +0.83 eV, which reaches beyond those 1.5 eV. Within 1.5 eV of the Fermi level it is lowest (0.38) at +0.90 eV."]}, "run_times": {"this_property": ["Our DFT code, r²SCAN single point with density of states (22 atoms, 165 k-points, 720-point k-mesh for the density of states): 69 s on 16 vCPUs (AMD EPYC)."]}}